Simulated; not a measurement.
{"formula": "MgNi3Si6", "space_group": "R-3m", "property": "Bader charges", "method": {"name": "r²SCAN, with Bader's analysis of the density", "program": "our DFT code", "known_error": "In our tests on over 100 crystals, our DFT code's and VASP's mean charges of an element differed by 0.01 e in the median, and by about 0.3 e at most, in perchlorates, where our DFT code's match a calculation with all the electrons."}, "notes": ["Sites are numbered by element in the order of the structure's list, and are given only where an element's atoms differ by 0.05 e or more.", "A Bader charge is not an oxidation state: in a salt it's usually smaller, and in an alloy it also counts how the atoms share the space.", "Our own script averages the atoms' charges, and gives any maximum of the density on a bond between two like atoms of a non-metal or metalloid to those atoms.", "Electrons between the atoms, as in an electride, count as an atom's unless the density has a maximum there."], "values": {"mean_charges_e": {"Mg": 1.6, "Ni": -1.1, "Si": 0.28}, "charges_of_unlike_sites_e": {"Ni1": -1.06, "Ni2": -1.12, "Si1": 0.56, "Si2": -0.28, "Si3": 0.57}, "mean_basin_volumes_Å3": {"Mg": 6.5, "Ni": 14.1, "Si": 15.4}}, "structure": {"cell": {"a": 3.779, "c": 34.291}, "sites": [["Mg", "3a", 0, 0, 0], ["Ni", "3b", 0, 0, 0.5], ["Ni", "6c", 0, 0, 0.0776], ["Si", "6c", 0, 0, 0.1441], ["Si", "6c", 0, 0, 0.28], ["Si", "6c", 0, 0, 0.4311]], "relaxed_in": "r²SCAN", "starting_structure": "a guess, made by putting other elements into another crystal's structure, and relaxing or resizing it with learned potentials"}, "ground_state": {"method": "r²SCAN", "program": "our DFT code", "energy_above_hull_meV_per_atom": 0, "magnetic_order": "none"}, "run_times": {"this_property": ["Our DFT code, r²SCAN single point with Bader charges (10 atoms, 784 k-points): 45 s on 4 vCPUs (AMD EPYC)."]}}